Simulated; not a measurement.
{"formula": "RaLu2F8", "space_group": "C2/m", "property": "effective masses", "method": {"name": "r²SCAN without spin–orbit coupling or phonons, as the bare bands' conductivity masses, averaged over each edge's carriers at 300 K", "program": "The DFT code and BoltzTraP2 26.3.1"}, "notes": ["A carrier's mass is the harmonic mean over directions.", "The distance to the next band is the least at one k-point, among the states within 0.1 eV of the edge.", "Spin–orbit coupling on its heavy atoms can change the masses markedly.", "r²SCAN puts lutetium's filled 4f level too high, so it may form the valence top here or mix into it, where a real crystal's doesn't.", "Coordinates of k are in the reciprocal axes of the conventional cell.", "The remaining notes are on the crystal's structure and ground state.", "Nearly all the compounds of Ra from which the hull is built are copies of like elements' compounds, so a missing competing phase is likelier than usual.", "r²SCAN puts Lu's filled 4f levels above fluorine's 2p band, so a fluoride's gap can be too narrow in r²SCAN. In our tests two Lu fluorides' gaps lay 1.2 to 1.3 eV under those with Y in place of Lu, against 0.2 to 0.3 in HSE06.", "The gap of a halide in r²SCAN is typically 25 to 35% too narrow, by our tests.", "With spin–orbit coupling a gap in r²SCAN is usually too narrow, so it needn't be nearer the real one than the gap without."], "caution": "Some of these results are doubtful; see the notes after them.", "structure": {"cell": {"a": 6.912, "b": 10.515, "c": 4.259, "beta": 98.4}, "sites": [["Ra", "2a", 0, 0, 0], ["Lu", "4h", 0, 0.3253, 0.5], ["F", "4g", 0, 0.2673, 0], ["F", "4i", 0.4003, 0, 0.2328], ["F", "8j", 0.1873, 0.1432, 0.5564]], "relaxed_in": "r²SCAN", "starting_structure": "a guess, made by putting other elements into another crystal's structure, with its cell estimated from like compounds, by learned potentials and a fit to DFT's volumes"}, "values": {"electron_mass_mₑ": 0.53, "electron_masses_by_direction_mₑ": {"at 26° from the normal to the ab plane": 0.52, "across that direction": 0.54}, "electron_density_of_states_mass_mₑ": 0.52, "effective_density_of_conduction_states_at_300_K_per_cm3": 9.5e+18, "conduction_bottom_at": "Γ", "distance_to_the_next_conduction_band_eV": 0.99, "hole_mass_mₑ": 5.6, "hole_masses_by_direction_mₑ": {"at 8° from [10−1]": 3.3, "along b": 6.3, "at 21° from the normal to the ab plane": 13}, "hole_density_of_states_mass_mₑ": 5.4, "effective_density_of_valence_states_at_300_K_per_cm3": 3.2e+20, "valence_top_at": "zone-boundary point k = (0, 1, 0)", "distance_to_the_next_valence_band_eV": 0.09}, "ground_state": {"method": "r²SCAN", "program": "dft", "energy_above_hull_meV_per_atom": 0, "magnetic_order": "none"}, "notes_on_the_results": {"on_the_method": {"known_error": "We have no test on bands as narrow as its holes', whose masses depend strongly on the functional, and whose real carriers often hop as small polarons, while in our tests the electrons' masses of 12 semiconductors were 8% off HSE06's."}}, "run_times": {"this_property": ["r²SCAN single point with band energies (11 atoms, 72 k-points, bands at 109 k-points): 50 s on 4 vCPUs (Intel Xeon).", "r²SCAN single point with band energies, 4 runs (11 atoms, 72 k-points): from 7 s (bands at 259 k-points) to 11 s (bands at 320 k-points) on 16 vCPUs, summing to 38 s.", "BoltzTraP2, band interpolation and Boltzmann transport (11 atoms, 10 bands, 476 irreducible k-points): 13 s on 4 vCPUs (AMD EPYC).", "Together these used 14 vCPU-minutes."]}}